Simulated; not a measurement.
{"material": "amorphous Si₈₆Al₁₄ oxide", "family": "silicate, aluminate and oxynitride glasses", "design": {"Al": 14, "Mg": 0, "Sr": 0, "La": 0, "Y": 0, "Sc": 0, "Ta": 0, "Ti": 0, "nitrogen": 0}, "nominal_atomic_percent": {"Si": 29.35, "Al": 4.78, "O": 65.87}, "method": "One small cell of this glass, which a learned potential quenched from the melt. r²SCAN in the DFT code relaxed the atoms without spin, in a cell whose volume the potential had set, and HSE06 was run on the result. A gap lies between a cell's highest filled and lowest empty levels at Γ, so tail and defect states count. The formation energy is from the elements' crystals and O₂ and N₂ molecules, with no correction. The quench is many orders of magnitude faster than any real melt's, and the glass has no hydrogen or pores, so a deposited film may be denser or lighter. This composition may crystallise or unmix when it is really melted.", "check_against_measurements": "None of these values has been checked against measurements.", "atoms_in_the_cell": {"Al": 4, "O": 52, "Si": 23}, "shows_crystalline_order": false, "formation_energy_ev_per_atom": -2.917, "r2scan_gap_ev": 5.536, "hse06_gap_ev": 6.635, "relaxation": {"converged": true, "steps": 6, "energy_change_ev": -0.078, "largest_force_left_ev_per_angstrom": 0.046}, "structure_from_the_learned_potential": {"cubic_cell_side_angstrom": 10.565, "positions_angstrom": {"Al": [[4.693, 5.134, 1.242], [9.548, 5.875, 6.156], [8.931, 9.455, 9.015], [0.058, 8.292, 6.108]], "O": [[7.868, 1.123, 6.23], [8.859, 7.862, 9.731], [1.834, 2.578, 7.67], [9.365, 7.424, 5.116], [2.774, 3.259, 10.5], [5.306, 3.862, 0.322], [6.871, 6.041, 9.357], [9.675, 10.398, 4.838], [9.72, 9.415, 7.206], [9.948, 4.571, 5.15], [5.332, 5.272, 2.792], [5.532, 5.259, 7.155], [6.964, 6.621, 4.482], [0.397, 6.711, 7.035], [4.385, 6.322, 5.003], [9.17, 4.346, 2.621], [3.142, 5.682, 0.768], [4.359, 3.16, 8.512], [7.029, 7.262, 1.018], [7.666, 0.941, 3.62], [5.585, 1.555, 4.967], [1.723, 0.031, 8.512], [5.29, 9.972, 6.651], [6.177, 7.655, 7.451], [9.438, 2.674, 0.559], [9.973, 2.209, 3.874], [1.49, 8.691, 5.283], [3.476, 0.172, 1.626], [1.809, 8.03, 8.807], [7.687, 3.307, 4.656], [9.536, 0.196, 9.983], [10.188, 1.301, 7.271], [4.855, 1.355, 10.392], [7.425, 9.838, 8.231], [3.498, 4.043, 6.17], [7.75, 8.69, 3.071], [3.82, 1.429, 6.723], [3.64, 10.303, 4.665], [8.155, 5.817, 7.115], [1.562, 9.394, 0.468], [5.282, 7.856, 2.922], [1.024, 1.231, 0.976], [9.493, 0.319, 2.009], [1.522, 0.616, 5.822], [0.695, 4.549, 0.941], [8.87, 5.392, 0.294], [7.438, 9.035, 5.652], [3.837, 9.554, 9.848], [3.05, 6.379, 7.238], [5.874, 9.696, 1.121], [1.466, 10.301, 3.176], [1.56, 5.392, 9.179]], "Si": [[5.463, 6.486, 3.816], [1.864, 10.552, 1.611], [9.275, 0.769, 3.523], [4.133, 5.528, 6.392], [7.162, 1.788, 4.902], [6.734, 6.157, 7.753], [4.608, 0.496, 5.707], [6.501, 8.452, 1.991], [9.265, 0.295, 6.396], [2.025, 10.092, 4.708], [4.57, 10.455, 0.457], [9.975, 1.117, 0.649], [3.389, 2.859, 7.269], [1.241, 1.096, 7.358], [9.673, 4.216, 1.077], [4.332, 2.868, 10.097], [7.883, 7.961, 4.535], [2.032, 4.728, 0.052], [9.203, 3.648, 4.081], [2.23, 9.414, 9.529], [7.977, 6.67, 10.377], [6.591, 9.147, 7.064], [1.717, 6.586, 8.099]]}}, "structure_relaxed_by_dft": {"cubic_cell_side_angstrom": 10.565, "positions_angstrom": {"Al": [[4.641, 5.037, 1.304], [9.513, 5.875, 6.161], [8.929, 9.454, 9.029], [0.047, 8.305, 6.078]], "O": [[7.917, 1.127, 6.201], [8.86, 7.84, 9.691], [1.853, 2.581, 7.674], [9.349, 7.429, 5.106], [2.777, 3.246, 10.454], [5.3, 3.814, 0.35], [6.856, 6.025, 9.379], [9.714, 10.388, 4.832], [9.729, 9.429, 7.19], [9.916, 4.563, 5.169], [5.329, 5.24, 2.823], [5.512, 5.3, 7.161], [6.934, 6.63, 4.493], [0.368, 6.728, 7.036], [4.359, 6.35, 4.995], [9.189, 4.36, 2.626], [3.121, 5.638, 0.797], [4.383, 3.179, 8.491], [7.077, 7.288, 1.016], [7.687, 0.914, 3.599], [5.608, 1.516, 4.948], [1.745, 0.043, 8.511], [5.286, 10.007, 6.705], [6.138, 7.693, 7.53], [9.42, 2.653, 0.595], [9.955, 2.206, 3.871], [1.497, 8.679, 5.271], [3.489, 0.179, 1.61], [1.773, 8.046, 8.81], [7.674, 3.289, 4.628], [9.585, 0.188, 9.984], [10.214, 1.318, 7.266], [4.84, 1.325, 10.332], [7.432, 9.869, 8.263], [3.482, 4.084, 6.178], [7.717, 8.692, 3.093], [3.806, 1.463, 6.681], [3.657, 10.267, 4.687], [8.126, 5.893, 7.122], [1.563, 9.414, 0.468], [5.27, 7.832, 2.886], [1.045, 1.254, 0.993], [9.537, 0.286, 2.009], [1.543, 0.612, 5.82], [0.687, 4.512, 0.911], [8.869, 5.378, 0.287], [7.401, 9.009, 5.69], [3.84, 9.526, 9.846], [3.035, 6.425, 7.227], [5.881, 9.688, 1.103], [1.502, 10.308, 3.178], [1.577, 5.395, 9.167]], "Si": [[5.447, 6.485, 3.812], [1.88, 10.565, 1.611], [9.294, 0.756, 3.514], [4.119, 5.565, 6.389], [7.179, 1.762, 4.875], [6.704, 6.197, 7.781], [4.614, 0.498, 5.716], [6.496, 8.446, 1.987], [9.31, 0.314, 6.38], [2.041, 10.086, 4.714], [4.574, 10.441, 0.438], [10.003, 1.117, 0.66], [3.397, 2.886, 7.257], [1.265, 1.103, 7.351], [9.667, 4.208, 1.08], [4.336, 2.85, 10.072], [7.855, 7.967, 4.554], [2.029, 4.702, 0.039], [9.194, 3.645, 4.079], [2.232, 9.418, 9.534], [7.988, 6.659, 10.366], [6.58, 9.168, 7.11], [1.699, 6.601, 8.097]]}}, "run_times": ["a learned potential's quench at 7 K/ps in LAMMPS, 4 melts to a run, 4 runs (399 to 401 atoms): 5,359 to 5,476 s each on 4 vCPUs (AMD EPYC).", "a learned potential's quench of 6 small cells in LAMMPS (79 atoms): 321 s on 4 vCPUs (AMD EPYC).", "r²SCAN relaxation, 6 runs (79 to 82 atoms): 33 to 102 s each on 16 vCPUs (Intel Xeon).", "r²SCAN single point, 6 runs (79 to 82 atoms): 6 to 10 s each on 16 vCPUs (AMD EPYC).", "HSE06 single point, 6 runs (79 to 82 atoms): 14 to 22 s each on 16 vCPUs (AMD EPYC, Intel Xeon)."]}